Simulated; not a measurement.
{"series": "Clusters of 6 atoms on bare hexagonal La₂O₃(0001)", "what_changes": "the metal", "about": "These values are gathered from the members' own records, and the series may have further members that aren't given here. A pair of members is compared in the methods that have both. The methods disagree on it if two put it in opposite orders, each by more than any stated margin, and it's otherwise too close to tell if one is within that margin. Signs are counted likewise. A percentage is null where the mean size is within the margin. Agreement between methods doesn't show that they're right.", "quantities": [{"quantity": "heaped less flat, for the whole cluster (positive if flat is lower), in eV", "methods_and_checks": ["Slab DFT in our DFT code, on the lowest flat and heaped clusters that a search with learned potentials and DFT found. Each semilocal method relaxed those, and any hybrid's or VASP's values are single points. A positive binding is a gain. One that breaks or much stretches a bond of the slab counts as reacted, and is used only where no other was found, or where most clusters react. A cluster is heaped if an atom sits on top of others, or stands over 1.2 Å above one and clearly further from the slab, so an upright one counts. Any other is called flat, and can be tilted, puckered or even three-dimensional. Either may be a saddle. This method missed our own marks against measurements. In r²SCAN+rVV10, dimers' binding on metals had a median error of 47% (0.09 eV; always guessing the measured median gives 34%), too strong in 6 of 14, with the right sign in 10 of 11 changes over 0.1 eV. Lone atoms' binding, nearly all on metals, had a median error of 26% (0.53 eV; always guessing the measured median gives 15%), too strong in 21 of 26, with the right sign in 48 of 62 changes over 0.1 eV. Whether the flat cluster of six is the lower gave the observed wetting in 50 of 59 pairs, and wrongly said 'wets' in 9 and 'does not wet' in 0, while guessing that metals alone are wetted gets 50. No nitride, silica or passivated face was among these. The search can miss a form's lowest cluster, and the slab, its mesh or a sheet's cell can be too small. A search of twice the effort from another seed, on 25 random pairs whose surface mostly stays intact, ended over 0.1 eV lower for 8 of 129 structures and as much higher for 1 (by at most 1.2 eV, or 11% of that one's binding against free atoms). It found 6 forms that the first hadn't, and missed 3. With a denser mesh (and a metal one layer thicker) or a wider sheet, the binding per atom of 12 clusters of four against free atoms moved by at most 0.09 eV (2%). Heaped less flat moved by at most 0.11 eV (10% of its mean size), but for one case whose new search missed the lowest heap, by 2.0 eV."], "members": [{"member": "Co", "note": "Its own record lists doubts.", "r²SCAN+rVV10": -0.43, "PBEsol": -0.83, "rev-vdW-DF2": -0.72, "HSE06+D3(BJ)": 0.63}, {"member": "Cu", "r²SCAN+rVV10": 0.14, "PBEsol": 0.07, "rev-vdW-DF2": 0.28, "HSE06+D3(BJ)": 0.19}, {"member": "Mo", "note": "Its flat form's atoms differ in height by 0.8 Å, so that form isn't a level layer. Its own record lists doubts.", "r²SCAN+rVV10": -0.51, "rev-vdW-DF2": -0.6, "HSE06+D3(BJ)": 0.15}, {"member": "Rh", "r²SCAN+rVV10": -1.02, "PBEsol": -1.35, "rev-vdW-DF2": -1.24, "HSE06+D3(BJ)": -0.85}, {"member": "W", "note": "Its flat form's atoms differ in height by 0.9 Å, so that form isn't a level layer. Its own record lists doubts.", "r²SCAN+rVV10": -0.87, "PBEsol": -0.67, "rev-vdW-DF2": -0.71, "HSE06+D3(BJ)": -0.31}], "agreement": {"margin": 0.05, "all methods": {"on_each_member's_sign": {"agree": 3, "disagree": 2}, "on_each_pair's_order": {"agree": 6, "disagree": 3, "too_close_to_tell": 1}}, "rev-vdW-DF2 against r²SCAN+rVV10": {"on_each_member's_sign": {"agree": 5, "disagree": 0}, "on_each_pair's_order": {"agree": 8, "disagree": 1, "too_close_to_tell": 1}, "mean_difference": -0.06, "mean_absolute_difference_as_percent_of_the_mean_size": 30.3, "mean_absolute_difference_in_changes_between_members_as_percent_of_their_mean_size": 45.7}, "HSE06+D3(BJ) against r²SCAN+rVV10": {"on_each_member's_sign": {"agree": 3, "disagree": 2}, "on_each_pair's_order": {"agree": 8, "disagree": 1, "too_close_to_tell": 1}, "mean_difference": 0.5, "mean_absolute_difference_as_percent_of_the_mean_size": 84.2, "mean_absolute_difference_in_changes_between_members_as_percent_of_their_mean_size": 90.9}, "PBEsol against r²SCAN+rVV10": {"on_each_member's_sign": {"agree": 4, "disagree": 0}, "on_each_pair's_order": {"agree": 5, "disagree": 1}, "mean_difference": -0.15, "mean_absolute_difference_as_percent_of_the_mean_size": 40.7, "mean_absolute_difference_in_changes_between_members_as_percent_of_their_mean_size": 52.6}}}, {"quantity": "binding per atom, against lone adatoms, in eV", "methods_and_checks": ["Slab DFT in our DFT code, on the lowest flat and heaped clusters that a search with learned potentials and DFT found. Each semilocal method relaxed those, and any hybrid's or VASP's values are single points. A positive binding is a gain. One that breaks or much stretches a bond of the slab counts as reacted, and is used only where no other was found, or where most clusters react. A cluster is heaped if an atom sits on top of others, or stands over 1.2 Å above one and clearly further from the slab, so an upright one counts. Any other is called flat, and can be tilted, puckered or even three-dimensional. Either may be a saddle. This method missed our own marks against measurements. In r²SCAN+rVV10, dimers' binding on metals had a median error of 47% (0.09 eV; always guessing the measured median gives 34%), too strong in 6 of 14, with the right sign in 10 of 11 changes over 0.1 eV. Lone atoms' binding, nearly all on metals, had a median error of 26% (0.53 eV; always guessing the measured median gives 15%), too strong in 21 of 26, with the right sign in 48 of 62 changes over 0.1 eV. Whether the flat cluster of six is the lower gave the observed wetting in 50 of 59 pairs, and wrongly said 'wets' in 9 and 'does not wet' in 0, while guessing that metals alone are wetted gets 50. No nitride, silica or passivated face was among these. The search can miss a form's lowest cluster, and the slab, its mesh or a sheet's cell can be too small. A search of twice the effort from another seed, on 25 random pairs whose surface mostly stays intact, ended over 0.1 eV lower for 8 of 129 structures and as much higher for 1 (by at most 1.2 eV, or 11% of that one's binding against free atoms). It found 6 forms that the first hadn't, and missed 3. With a denser mesh (and a metal one layer thicker) or a wider sheet, the binding per atom of 12 clusters of four against free atoms moved by at most 0.09 eV (2%). Heaped less flat moved by at most 0.11 eV (10% of its mean size), but for one case whose new search missed the lowest heap, by 2.0 eV."], "members": [{"member": "Co", "note": "Its own record lists doubts.", "r²SCAN+rVV10": 1.41, "PBEsol": 2.28, "rev-vdW-DF2": 1.96, "HSE06+D3(BJ)": 1.01}, {"member": "Cu", "r²SCAN+rVV10": 1.42, "PBEsol": 1.54, "rev-vdW-DF2": 1.38, "HSE06+D3(BJ)": 1.3}, {"member": "Mo", "note": "Its flat form's atoms differ in height by 0.8 Å, so that form isn't a level layer. Its own record lists doubts.", "r²SCAN+rVV10": 2.75, "PBEsol": 3.6, "rev-vdW-DF2": 3.29, "HSE06+D3(BJ)": 2.37}, {"member": "Rh", "r²SCAN+rVV10": 1.47, "PBEsol": 1.6, "rev-vdW-DF2": 1.55, "HSE06+D3(BJ)": 1.23}, {"member": "W", "note": "Its flat form's atoms differ in height by 0.9 Å, so that form isn't a level layer. Its own record lists doubts.", "r²SCAN+rVV10": 3.19, "PBEsol": 3.08, "rev-vdW-DF2": 3.08, "HSE06+D3(BJ)": 3.03}], "agreement": {"margin": 0.04, "all methods": {"on_each_member's_sign": {"agree": 5, "disagree": 0}, "on_each_pair's_order": {"agree": 6, "disagree": 4}}, "PBEsol against r²SCAN+rVV10": {"on_each_member's_sign": {"agree": 5, "disagree": 0}, "on_each_pair's_order": {"agree": 7, "disagree": 2, "too_close_to_tell": 1}, "mean_difference": 0.372, "mean_absolute_difference_as_percent_of_the_mean_size": 20.3, "mean_absolute_difference_in_changes_between_members_as_percent_of_their_mean_size": 55.0}, "rev-vdW-DF2 against r²SCAN+rVV10": {"on_each_member's_sign": {"agree": 5, "disagree": 0}, "on_each_pair's_order": {"agree": 7, "disagree": 2, "too_close_to_tell": 1}, "mean_difference": 0.204, "mean_absolute_difference_as_percent_of_the_mean_size": 12.9, "mean_absolute_difference_in_changes_between_members_as_percent_of_their_mean_size": 38.9}, "HSE06+D3(BJ) against r²SCAN+rVV10": {"on_each_member's_sign": {"agree": 5, "disagree": 0}, "on_each_pair's_order": {"agree": 8, "disagree": 1, "too_close_to_tell": 1}, "mean_difference": -0.26, "mean_absolute_difference_as_percent_of_the_mean_size": 12.7, "mean_absolute_difference_in_changes_between_members_as_percent_of_their_mean_size": 16.0}}}, {"quantity": "energy per atom over the bulk metal, in eV", "methods_and_checks": ["Slab DFT in our DFT code, on the lowest flat and heaped clusters that a search with learned potentials and DFT found. Each semilocal method relaxed those, and any hybrid's or VASP's values are single points. A positive binding is a gain. One that breaks or much stretches a bond of the slab counts as reacted, and is used only where no other was found, or where most clusters react. A cluster is heaped if an atom sits on top of others, or stands over 1.2 Å above one and clearly further from the slab, so an upright one counts. Any other is called flat, and can be tilted, puckered or even three-dimensional. Either may be a saddle. This method missed our own marks against measurements. In r²SCAN+rVV10, dimers' binding on metals had a median error of 47% (0.09 eV; always guessing the measured median gives 34%), too strong in 6 of 14, with the right sign in 10 of 11 changes over 0.1 eV. Lone atoms' binding, nearly all on metals, had a median error of 26% (0.53 eV; always guessing the measured median gives 15%), too strong in 21 of 26, with the right sign in 48 of 62 changes over 0.1 eV. Whether the flat cluster of six is the lower gave the observed wetting in 50 of 59 pairs, and wrongly said 'wets' in 9 and 'does not wet' in 0, while guessing that metals alone are wetted gets 50. No nitride, silica or passivated face was among these. The search can miss a form's lowest cluster, and the slab, its mesh or a sheet's cell can be too small. A search of twice the effort from another seed, on 25 random pairs whose surface mostly stays intact, ended over 0.1 eV lower for 8 of 129 structures and as much higher for 1 (by at most 1.2 eV, or 11% of that one's binding against free atoms). It found 6 forms that the first hadn't, and missed 3. With a denser mesh (and a metal one layer thicker) or a wider sheet, the binding per atom of 12 clusters of four against free atoms moved by at most 0.09 eV (2%). Heaped less flat moved by at most 0.11 eV (10% of its mean size), but for one case whose new search missed the lowest heap, by 2.0 eV."], "members": [{"member": "Co", "note": "Its own record lists doubts.", "r²SCAN+rVV10": 1.72, "PBEsol": 1.81, "rev-vdW-DF2": 1.71}, {"member": "Cu", "r²SCAN+rVV10": 1.32, "PBEsol": 1.29, "rev-vdW-DF2": 1.14}, {"member": "Mo", "note": "Its flat form's atoms differ in height by 0.8 Å, so that form isn't a level layer. Its own record lists doubts.", "r²SCAN+rVV10": 2.43, "PBEsol": 2.38, "rev-vdW-DF2": 2.29}, {"member": "Rh", "r²SCAN+rVV10": 1.91, "PBEsol": 1.96, "rev-vdW-DF2": 1.89}, {"member": "W", "note": "Its flat form's atoms differ in height by 0.9 Å, so that form isn't a level layer. Its own record lists doubts.", "r²SCAN+rVV10": 2.98, "PBEsol": 2.88, "rev-vdW-DF2": 2.77}], "agreement": {"margin": 0.04, "all methods": {"on_each_member's_sign": {"agree": 5, "disagree": 0}, "on_each_pair's_order": {"agree": 10, "disagree": 0}}, "PBEsol against r²SCAN+rVV10": {"on_each_member's_sign": {"agree": 5, "disagree": 0}, "on_each_pair's_order": {"agree": 10, "disagree": 0}, "mean_difference": -0.008, "mean_absolute_difference_as_percent_of_the_mean_size": 3.1, "mean_absolute_difference_in_changes_between_members_as_percent_of_their_mean_size": 11.9}, "rev-vdW-DF2 against r²SCAN+rVV10": {"on_each_member's_sign": {"agree": 5, "disagree": 0}, "on_each_pair's_order": {"agree": 10, "disagree": 0}, "mean_difference": -0.112, "mean_absolute_difference_as_percent_of_the_mean_size": 5.4, "mean_absolute_difference_in_changes_between_members_as_percent_of_their_mean_size": 13.9}}}]}